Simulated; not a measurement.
{"material": "P4/mbm Nb₃Si₂(110) on I4/m CsAgO(110)", "family": "metals on semiconductors and insulators", "design": {"substrate": "CsAgO", "film": "Nb3Si2", "fit": 1}, "method": "One abrupt interface between two stoichiometric slabs in vacuum, at 0 K, with the film strained to the substrate. Indices are on the axes of each space group's standard setting. Each crystal was relaxed beforehand in r²SCAN+rVV10 in VASP. The learned potential PET-MAD ranked its faces and endings, and with D3 chose the arrangement, and but for magnetic metals and some other magnets set the film's thinning and inner displacements and each slab's far face, which DFT holds as they are. r²SCAN+rVV10 in our DFT code (PAW, 480 eV, dipole correction) relaxed up to 6 Å on each side of the interface, and the same atoms of each slab alone, for up to three pairs of endings. The values are those of the pair with the highest work of separation less the cost of its two cuts, which is the potential's less what the bare slabs gain in DFT. Band edges are those of the unstrained bulk crystals in HSE06, plus any spin–orbit shift from r²SCAN in VASP, lined up by the atoms' potentials in each slab's middle, and followed to the interface along any field there.", "check_against_measurements": {"summary": "The barriers were compared with published measurements on 249 pairs, whatever face was measured and with a pair's two barriers related by its measured gap, and were 0.45 eV off for electrons and 0.53 for holes (root mean square), with the largest misses on wide gaps. Their differences between two substrates under one metal beat predicting none, though for electrons only narrowly without the gaps of over 5 eV, but those between two metals on one substrate didn't: they were 0.44 eV off against 0.38, though 70% of those measured at 0.2 eV or more had the right sign. The works were compared with those of 62 pairs, mostly from liquid drops on ceramics or glass and then raised by 28% (the median by which the solid metals' calculated surface energies exceed their liquids' measured surface tensions), and were 0.76 J/m² too high on average, most of all on nitrides, SiC and diamond, and their differences were worse than predicting none (1.04 against 0.54 J/m²). The dipole is unchecked. Where two metals' barriers were calculated to differ by 0.65 eV or more, the measured difference was typically a third of that, so a ranking of metals is the calculation's, and may not hold in real contacts. The 25 electron barriers that were calculated at 0.6 eV or less, with 1.5 eV or more for holes, were 0.5 eV too low on average. About a fifth of the library was added after this comparison: most of its magnets, ordered alloys and semimetals, every crystal of over 24 atoms, and those with Pr, Nd or a noble gas. Eleven electron barriers with those metals, seven of them Cr's, were then 0.77 eV off, or 0.43 without Cr on BN, which was 2.2 eV too low. Three more were stopped unfinished.", "properties": {"electron barrier": {"bar": "missed, with an error in a change of substrate of 0.63 eV, against a bar of 0.40 and 1.31 for predicting no change", "least_change_taken_as_resolved": "0.65 eV"}, "hole barrier": {"bar": "missed, with an error in a change of substrate of 0.80 eV, against a bar of 0.40 and 1.71 for predicting no change", "least_change_taken_as_resolved": "0.8 eV"}}, "failed": {"a barrier's change between two metals on one substrate": "an error of 0.44 eV, against a bar of 0.40 and 0.38 for predicting no change", "work of separation": "an error in a change of 1.04 J/m², against a bar of 0.45 and 0.54 for predicting no change"}}, "known_limit": "Against measurements of liquid metals on crystals with a gap, this method's works of separation did worse than predicting no change. They are those of ideal, clean faces, and can be many times the measured ones, above all on diamond, SiC and nitrides. Our DFT code often warns that a k-mesh, which is shifted off Γ, lacks the crystal's symmetry. For 107 bulk crystals with that warning, the HSE06 gaps were within 0.1 eV of VASP's. Its effect on the slabs is untested.", "warnings": ["Nothing tests how far the two crystals would react in time, or whether this interface could be grown. Other faces, endings or oxygen contents can give very different values."], "caution": "Some of these results are doubtful; see the notes after them.", "substrate": {"formula": "CsAgO", "space_group": "I4/m", "lattice_lengths_A": [10.12, 10.12, 6.149], "face": "(110)", "cells_in_the_ending": 1, "outer_planes_before_relaxing": "Cs₂AgO₂, Ag₂ at 2.2 Å", "on_the_relaxed_bare_face": "each element's outermost atom lies at a depth of 0.0 Å for Cs, 0.3 Å for Ag and 0.3 Å for O", "hse06_gap_eV": 2.73, "r2scan_rvv10_gap_without_spin_orbit_coupling_eV": 1.8, "spin_orbit_coupling_included": true, "bare_ionisation_energy_eV": 3.79, "bare_electron_affinity_eV": 1.06}, "film": {"formula": "Nb3Si2", "space_group": "P4/mbm", "lattice_lengths_A": [6.72, 6.72, 3.497], "face": "(110)", "cells_in_the_ending": 1, "outer_planes_before_relaxing": "Si, Nb at 0.4 Å, Nb₂ at 1.2 Å, Nb at 1.9 Å", "on_the_relaxed_bare_face": "each element's outermost atom lies at a depth of 0.0 Å for Si and 0.6 Å for Nb", "note": "The lattice lengths are the unstrained crystal's, and the bare levels the strained film's.", "bare_work_function_eV": 4.64}, "fit": "4 cells of Nb₃Si₂(110) on 3 of CsAgO(110), with [1-1-2] along [1-13], in 132.0 Å² and 228 atoms; the film is strained by +2.3% and −2.9% in the plane and +0.5% along its normal", "values": {"electron_barrier_eV": 0.29, "hole_barrier_eV": 2.44, "work_of_separation_J_per_m2": 1.81, "shortest_distance_across_A": 1.88, "interface_dipole_eV": 3.29}, "standard_errors": {}, "definitions": {"electron_barrier_eV": "The substrate's conduction edge less the Fermi level.", "hole_barrier_eV": "The Fermi level less the substrate's valence edge.", "work_of_separation_J_per_m2": "The energy to part the interface into two relaxed slabs, with the film still strained.", "shortest_distance_across_A": "The shortest distance between an atom of the substrate and one of the film.", "interface_dipole_eV": "How far joining raises the film's levels against the substrate's, from where a common vacuum level puts them."}, "search": ["the learned potential PET-MAD, with D3's dispersion, relaxed 32 placings of 3 pairs of endings, and has a work of separation of 1.75 J/m² for this one", "CsAgO ends, before relaxing and in one cell of its face, in Cs₂AgO₂, Ag₂ at 2.2 Å", "Nb₃Si₂ ends, before relaxing and in one cell of its face, in Si, Nb at 0.4 Å, Nb₂ at 1.2 Å, Nb at 1.9 Å"], "other_endings": ["in the same DFT with Nb₃Si₂ ending in Nb₂Si₂, Si at 1.2 Å, Nb at 1.6 Å, Nb₂ at 2.4 Å, which ranks 0.34 J/m² behind: electron barrier 0.65 eV, hole barrier 2.09 eV, dipole +2.81 eV and work of separation 1.44 J/m², with a bare work function of 4.52 eV for Nb₃Si₂ and Nb–O nearest across (its joined cell's furthest atom, of O, moved 2.44 Å; less sure, for a rearranged joined cell and the start of a reaction or of mixing)", "in the same DFT with Nb₃Si₂ ending in NbSi, Si at 1.2 Å, Nb at 1.6 Å, Nb₂ at 2.4 Å (the cut goes through a plane of Nb₂Si₂, and leaves it partly filled, with NbSi), which ranks 0.69 J/m² behind: electron barrier 0.67 eV, hole barrier 2.07 eV, dipole +2.80 eV and work of separation 1.19 J/m², with a bare work function of 4.52 eV for Nb₃Si₂ and Nb–O nearest across (its joined cell's furthest atom, of Cs, moved 2.38 Å; less sure, for a rearranged joined cell and the start of a reaction or of mixing)"], "bonding": "shortest distance across 1.88 Å (Nb–O, the film's atom first); contacts within 1.17 times their covalent radii and 0.7 Å of both atoms' shortest: Nb–O 6.1 per nm² at 1.88–2.18 Å, Si–Ag 2.3 per nm² at 2.53–2.74 Å, Nb–Ag 3.0 per nm² at 2.77–3.31 Å, Si–Cs 1.5 per nm² at 3.30–3.36 Å, Nb–Cs 0.8 per nm² at 3.76 Å", "structure": {"cell_A": [[9.224, 7.156, 0.0], [-9.224, 7.156, 0.0], [0.0, 0.0, 48.0]], "symbols": "Cs Cs O Ag O Ag Ag O Ag O Cs Cs Cs Cs O Ag O Ag Ag O Ag O Cs Cs Cs Cs O Ag O Ag Ag O Ag O Cs Cs Cs Cs O Ag O Ag Ag O Ag O Cs Cs Cs Cs O Ag O Ag Ag O Ag O Cs Cs Cs Cs O Ag O Ag Ag O Ag O Cs Cs Cs Cs O Ag O Ag Ag O Ag O Cs Cs Cs Cs O Ag O Ag Ag O Ag O Cs Cs Cs Cs O Ag O Ag Ag O Ag O Cs Cs Nb Nb Si Si Si Nb Nb Nb Nb Si Nb Nb Si Si Si Nb Nb Nb Nb Si Nb Nb Si Si Si Nb Nb Nb Nb Si Nb Nb Si Si Si Nb Nb Nb Nb Si Nb Nb Si Si Si Nb Nb Nb Nb Si Nb Nb Si Si Si Nb Nb Nb Nb Si Nb Nb Si Si Si Nb Nb Nb Nb Si Nb Nb Si Si Si Nb Nb Nb Nb Si Nb Nb Si Si Si Nb Nb Nb Nb Si Nb Nb Si Si Si Nb Nb Nb Nb Si Nb Nb Si Si Si Nb Nb Nb Nb Si Nb Nb Si Si Si Nb Nb Nb Nb Si", "substrate_atoms": 108, "positions_from_the_learned_potential_A": [[3.08, 9.45, 6.77], [0.01, 12.04, 6.78], [-0.0, 9.22, 7.15], [-6.15, 7.16, 7.13], [-6.14, 5.11, 7.16], [0.0, 9.23, 9.19], [-6.15, 5.1, 9.2], [0.0, 9.21, 11.23], [-0.0, 7.16, 11.24], [-6.15, 5.12, 11.25], [3.07, 9.32, 11.35], [-0.0, 12.15, 11.36], [0.0, 9.32, 14.18], [-6.15, 4.99, 14.19], [3.07, 9.2, 14.3], [0.0, 14.3, 14.3], [0.0, 12.26, 14.31], [3.07, 9.21, 16.34], [-0.0, 12.26, 16.36], [3.07, 9.21, 18.39], [3.07, 7.16, 18.4], [-0.0, 12.27, 18.4], [-0.0, 9.32, 18.51], [-6.15, 5.0, 18.52], [3.07, 9.32, 21.34], [0.0, 12.14, 21.35], [-0.01, 9.17, 21.24], [-6.34, 7.25, 22.42], [-6.67, 5.33, 23.04], [0.21, 9.23, 23.25], [-5.97, 6.04, 24.91], [0.44, 9.51, 25.21], [0.4, 7.45, 25.53], [-5.09, 5.68, 26.78], [3.1, 9.97, 25.61], [0.02, 12.6, 25.07], [-3.07, 9.45, 6.77], [3.08, 4.88, 6.78], [-6.15, 9.22, 7.15], [6.15, 7.16, 7.13], [6.16, 5.11, 7.16], [-6.15, 9.23, 9.19], [6.15, 5.1, 9.2], [-6.15, 9.21, 11.23], [-6.15, 7.16, 11.24], [6.15, 5.12, 11.25], [-3.07, 9.32, 11.35], [3.07, 5.0, 11.36], [-6.15, 9.32, 14.18], [6.15, 4.99, 14.19], [-3.07, 9.2, 14.3], [3.07, 7.15, 14.3], [3.07, 5.1, 14.31], [-3.07, 9.21, 16.34], [3.07, 5.11, 16.36], [-3.07, 9.21, 18.39], [-3.07, 7.16, 18.4], [3.07, 5.12, 18.4], [-6.15, 9.32, 18.51], [6.15, 5.0, 18.52], [-3.07, 9.32, 21.34], [3.07, 4.99, 21.35], [-6.04, 9.28, 22.33], [6.21, 7.15, 21.45], [6.23, 5.1, 21.78], [-5.65, 9.09, 24.36], [5.91, 5.83, 23.86], [-5.01, 9.13, 26.42], [-7.11, 8.34, 26.74], [-3.55, 11.16, 27.61], [-2.36, 9.85, 25.41], [2.91, 4.98, 25.66], [0.0, 2.29, 6.77], [-3.07, 4.88, 6.78], [6.15, 9.22, 7.15], [0.0, 7.16, 7.13], [0.01, 5.11, 7.16], [6.15, 9.23, 9.19], [-0.0, 5.1, 9.2], [6.15, 9.21, 11.23], [6.15, 7.16, 11.24], [-0.0, 5.12, 11.25], [-0.0, 2.17, 11.35], [-3.07, 5.0, 11.36], [6.15, 9.32, 14.18], [0.0, 4.99, 14.19], [-0.0, 2.04, 14.3], [-3.07, 7.15, 14.3], [-3.07, 5.1, 14.31], [-0.0, 2.05, 16.34], [-3.07, 5.11, 16.36], [-0.0, 2.05, 18.39], [0.0, 0.01, 18.4], [-3.07, 5.12, 18.4], [6.15, 9.32, 18.51], [-0.0, 5.0, 18.52], [0.0, 2.16, 21.34], [-3.07, 4.99, 21.35], [6.09, 9.21, 21.69], [-0.04, 7.13, 21.28], [-0.07, 5.08, 21.33], [5.68, 8.47, 23.76], [0.1, 5.24, 23.35], [-3.17, 3.22, 27.46], [5.59, 7.26, 26.32], [0.19, 5.36, 25.35], [-0.98, 2.51, 25.46], [-2.58, 5.91, 25.5], [-2.84, 5.71, 40.83], [-6.11, 5.71, 40.84], [-1.04, 7.5, 41.23], [1.3, 7.5, 41.22], [-4.48, 7.5, 40.0], [0.13, 5.71, 39.51], [-6.79, 7.5, 38.73], [-2.17, 7.5, 38.73], [-4.48, 5.71, 37.97], [0.13, 7.5, 37.57], [1.71, 5.71, 36.36], [-1.44, 5.72, 36.37], [-5.65, 7.49, 36.36], [-3.31, 7.52, 36.37], [0.13, 7.5, 35.15], [-4.48, 5.71, 34.72], [-2.17, 7.5, 33.98], [-6.78, 7.5, 33.98], [0.13, 5.72, 33.26], [-4.47, 7.51, 32.8], [-2.92, 5.73, 31.61], [-6.05, 5.73, 31.65], [-1.06, 7.51, 31.6], [1.33, 7.51, 31.6], [-4.49, 7.6, 30.37], [0.14, 5.76, 30.07], [-6.85, 7.45, 29.33], [-2.2, 7.56, 29.2], [-4.65, 5.77, 28.58], [0.09, 7.52, 28.05], [6.38, 9.29, 40.83], [3.11, 9.29, 40.84], [-1.04, 3.92, 41.23], [1.3, 3.92, 41.22], [-4.48, 3.92, 40.0], [0.13, 2.13, 39.51], [2.44, 11.08, 38.73], [-2.17, 3.92, 38.73], [4.74, 9.29, 37.97], [0.13, 3.93, 37.57], [1.71, 2.13, 36.36], [-1.44, 2.14, 36.37], [3.57, 11.06, 36.36], [-3.31, 3.95, 36.37], [0.13, 3.92, 35.15], [4.74, 9.29, 34.72], [-2.17, 3.93, 33.98], [2.44, 11.08, 33.98], [0.1, 2.14, 33.26], [-4.47, 3.92, 32.81], [6.31, 9.29, 31.61], [3.18, 9.29, 31.63], [-1.08, 3.94, 31.57], [1.29, 3.92, 31.62], [-4.47, 3.93, 30.4], [0.1, 2.14, 30.04], [2.43, 11.02, 29.24], [-2.2, 3.93, 29.06], [4.87, 9.24, 28.61], [0.18, 4.06, 28.14], [6.38, 5.71, 40.83], [3.11, 5.71, 40.84], [8.19, 7.5, 41.23], [-7.92, 7.5, 41.22], [4.74, 7.5, 40.0], [0.13, 12.87, 39.51], [2.44, 7.5, 38.73], [7.05, 7.5, 38.73], [4.74, 5.71, 37.97], [0.13, 0.35, 37.57], [1.71, 12.87, 36.36], [-1.44, 12.87, 36.37], [3.57, 7.49, 36.36], [5.92, 7.52, 36.37], [0.13, 0.35, 35.15], [4.74, 5.71, 34.72], [7.05, 7.5, 33.98], [2.44, 7.5, 33.98], [0.12, 12.87, 33.26], [4.75, 7.5, 32.81], [6.31, 5.69, 31.64], [3.17, 5.7, 31.65], [8.14, 7.5, 31.58], [-7.95, 7.5, 31.64], [4.73, 7.47, 30.42], [0.13, 12.86, 30.04], [2.42, 7.45, 29.17], [7.03, 7.42, 29.16], [4.83, 5.59, 28.65], [0.13, 0.33, 28.04], [-2.84, 9.29, 40.83], [-6.11, 9.29, 40.84], [-1.04, 11.08, 41.23], [1.3, 11.08, 41.22], [4.74, 3.92, 40.0], [0.13, 9.29, 39.51], [2.44, 3.92, 38.73], [-2.17, 11.08, 38.73], [-4.48, 9.29, 37.97], [0.13, 11.08, 37.57], [1.71, 9.29, 36.36], [-1.44, 9.3, 36.37], [3.57, 3.91, 36.36], [-3.31, 11.1, 36.37], [0.13, 11.08, 35.15], [-4.48, 9.29, 34.72], [-2.17, 11.08, 33.98], [2.44, 3.92, 33.98], [0.14, 9.29, 33.27], [4.74, 3.92, 32.83], [-2.9, 9.3, 31.63], [-6.07, 9.28, 31.65], [-1.05, 11.08, 31.6], [1.32, 11.08, 31.61], [4.73, 3.86, 30.47], [0.14, 9.28, 30.07], [2.43, 3.89, 29.26], [-2.17, 11.07, 29.16], [-4.59, 9.44, 28.29], [0.17, 11.01, 28.1]], "relaxed_positions_A": [[3.08, 9.45, 6.77], [0.01, 12.04, 6.78], [-0.0, 9.22, 7.15], [-6.15, 7.16, 7.13], [-6.14, 5.11, 7.16], [0.0, 9.23, 9.19], [-6.15, 5.1, 9.2], [0.0, 9.21, 11.23], [0.0, 7.16, 11.24], [-6.15, 5.12, 11.25], [3.07, 9.32, 11.35], [0.0, 12.15, 11.36], [0.0, 9.32, 14.18], [-6.15, 4.99, 14.19], [3.07, 9.2, 14.3], [0.0, 14.3, 14.3], [0.0, 12.26, 14.31], [3.07, 9.21, 16.34], [0.0, 12.26, 16.36], [3.07, 9.21, 18.39], [3.07, 7.16, 18.4], [0.0, 12.27, 18.4], [0.0, 9.32, 18.51], [-6.15, 5.0, 18.52], [3.07, 9.32, 21.34], [0.0, 12.14, 21.35], [-0.04, 9.21, 21.19], [-6.16, 7.3, 22.27], [-6.11, 5.27, 22.48], [0.18, 9.29, 23.21], [-5.63, 5.64, 24.48], [0.37, 9.65, 25.16], [0.37, 7.55, 25.47], [-5.12, 5.54, 26.54], [3.11, 9.77, 25.68], [0.33, 12.67, 25.16], [-3.07, 9.45, 6.77], [3.08, 4.88, 6.78], [-6.15, 9.22, 7.15], [6.15, 7.16, 7.13], [6.16, 5.11, 7.16], [-6.15, 9.23, 9.19], [6.15, 5.1, 9.2], [-6.15, 9.21, 11.23], [-6.15, 7.16, 11.24], [6.15, 5.12, 11.25], [-3.07, 9.32, 11.35], [3.07, 5.0, 11.36], [-6.15, 9.32, 14.18], [6.15, 4.99, 14.19], [-3.07, 9.2, 14.3], [3.07, 7.15, 14.3], [3.07, 5.1, 14.31], [-3.07, 9.21, 16.34], [3.07, 5.11, 16.36], [-3.07, 9.21, 18.39], [-3.07, 7.16, 18.4], [3.07, 5.12, 18.4], [-6.15, 9.32, 18.51], [6.15, 5.0, 18.52], [-3.07, 9.32, 21.34], [3.07, 4.99, 21.35], [-6.22, 9.33, 22.29], [6.2, 7.14, 21.3], [6.25, 5.09, 21.61], [-6.54, 9.02, 24.51], [6.08, 5.84, 23.72], [-3.26, 8.2, 27.43], [-7.38, 9.23, 27.14], [-3.64, 11.07, 27.53], [-2.55, 9.92, 25.28], [2.97, 5.18, 25.53], [0.0, 2.29, 6.77], [-3.07, 4.88, 6.78], [6.15, 9.22, 7.15], [0.0, 7.16, 7.13], [0.01, 5.11, 7.16], [6.15, 9.23, 9.19], [-0.0, 5.1, 9.2], [6.15, 9.21, 11.23], [6.15, 7.16, 11.24], [0.0, 5.12, 11.25], [0.0, 2.17, 11.35], [-3.07, 5.0, 11.36], [6.15, 9.32, 14.18], [0.0, 4.99, 14.19], [0.0, 2.04, 14.3], [-3.07, 7.15, 14.3], [-3.07, 5.1, 14.31], [0.0, 2.05, 16.34], [-3.07, 5.11, 16.36], [0.0, 2.05, 18.39], [0.0, 0.01, 18.4], [-3.07, 5.12, 18.4], [6.15, 9.32, 18.51], [0.0, 5.0, 18.52], [0.0, 2.16, 21.34], [-3.07, 4.99, 21.35], [6.07, 9.18, 21.54], [-0.04, 7.17, 21.22], [-0.04, 5.12, 21.25], [5.71, 8.45, 23.65], [0.13, 5.29, 23.27], [-3.2, 3.14, 27.35], [5.86, 7.14, 26.27], [0.25, 5.44, 25.25], [-1.03, 2.56, 25.27], [-2.51, 5.99, 25.49], [-2.88, 5.67, 40.77], [-6.15, 5.67, 40.78], [-1.07, 7.46, 41.17], [1.27, 7.46, 41.16], [-4.52, 7.46, 39.94], [0.09, 5.67, 39.45], [-6.82, 7.46, 38.67], [-2.21, 7.46, 38.67], [-4.52, 5.67, 37.91], [0.1, 7.46, 37.51], [1.67, 5.67, 36.3], [-1.48, 5.68, 36.31], [-5.69, 7.45, 36.3], [-3.35, 7.48, 36.3], [0.1, 7.46, 35.09], [-4.52, 5.68, 34.66], [-2.21, 7.46, 33.92], [-6.82, 7.46, 33.92], [0.08, 5.68, 33.19], [-4.52, 7.47, 32.72], [-2.94, 5.68, 31.54], [-6.11, 5.67, 31.56], [-1.11, 7.46, 31.5], [1.28, 7.47, 31.53], [-4.53, 7.44, 30.29], [0.12, 5.69, 29.99], [-6.87, 7.38, 29.13], [-2.27, 7.5, 28.98], [-4.77, 5.65, 28.38], [0.11, 7.48, 27.98], [6.34, 9.25, 40.77], [3.07, 9.25, 40.78], [-1.07, 3.88, 41.17], [1.27, 3.88, 41.16], [-4.52, 3.88, 39.94], [0.09, 2.1, 39.45], [2.4, 11.04, 38.67], [-2.21, 3.89, 38.67], [4.71, 9.25, 37.91], [0.1, 3.89, 37.51], [1.67, 2.09, 36.3], [-1.48, 2.1, 36.31], [3.53, 11.02, 36.3], [-3.35, 3.91, 36.3], [0.1, 3.89, 35.09], [4.71, 9.25, 34.66], [-2.21, 3.89, 33.92], [2.4, 11.04, 33.92], [0.08, 2.1, 33.18], [-4.51, 3.88, 32.72], [6.28, 9.25, 31.53], [3.12, 9.25, 31.55], [-1.12, 3.89, 31.48], [1.26, 3.88, 31.55], [-4.5, 3.91, 30.31], [0.09, 2.13, 29.94], [2.38, 11.0, 29.15], [-2.24, 3.87, 28.92], [4.79, 9.22, 28.57], [0.13, 4.04, 27.99], [6.34, 5.67, 40.77], [3.07, 5.67, 40.78], [8.15, 7.46, 41.17], [-7.96, 7.46, 41.16], [4.71, 7.46, 39.94], [0.09, 12.83, 39.45], [2.4, 7.46, 38.67], [7.01, 7.46, 38.67], [4.71, 5.67, 37.91], [0.1, 0.31, 37.51], [1.67, 12.83, 36.3], [-1.48, 12.84, 36.31], [3.53, 7.45, 36.3], [5.88, 7.48, 36.3], [0.1, 0.31, 35.09], [4.71, 5.68, 34.66], [7.01, 7.46, 33.92], [2.4, 7.46, 33.92], [0.09, 12.84, 33.18], [4.72, 7.47, 32.74], [6.29, 5.68, 31.58], [3.12, 5.67, 31.6], [8.12, 7.47, 31.5], [-7.96, 7.47, 31.52], [4.68, 7.43, 30.34], [0.08, 12.82, 29.95], [2.38, 7.45, 29.11], [6.97, 7.38, 29.06], [4.76, 5.56, 28.58], [0.02, 0.33, 27.99], [-2.88, 9.25, 40.77], [-6.15, 9.25, 40.78], [-1.07, 11.04, 41.17], [1.27, 11.04, 41.16], [4.71, 3.88, 39.94], [0.09, 9.25, 39.45], [2.4, 3.88, 38.67], [-2.21, 11.04, 38.67], [-4.52, 9.25, 37.91], [0.1, 11.04, 37.51], [1.67, 9.25, 36.3], [-1.48, 9.26, 36.31], [3.53, 3.87, 36.3], [-3.35, 11.06, 36.3], [0.1, 11.04, 35.09], [-4.52, 9.25, 34.66], [-2.21, 11.04, 33.92], [2.4, 3.89, 33.92], [0.08, 9.25, 33.2], [4.71, 3.88, 32.77], [-2.94, 9.25, 31.53], [-6.11, 9.25, 31.54], [-1.11, 11.04, 31.52], [1.27, 11.03, 31.54], [4.7, 3.88, 30.43], [0.07, 9.23, 29.99], [2.38, 4.0, 29.18], [-2.23, 11.11, 29.07], [-4.53, 9.35, 28.53], [0.09, 10.93, 28.02]], "largest_force_eV_per_A": 0.048}, "notes_on_the_results": {"warnings": ["The joined cell has rearranged, moving an atom of O in CsAgO by 3.6 Å, and another search could end elsewhere.", "The crystals have begun to react or mix, and the values include that. These atoms have lost at least half of their shortest bonds to their own crystal, and are bonded to the other: 4 O of CsAgO (from Ag to Nb), 1 Cs of CsAgO (from O to Si), 1 Ag of CsAgO (from O to Si) and 1 Ag of CsAgO (from O to Nb)."]}, "run_times": ["structure search with the learned potential PET-MAD and D3 (228 atoms): 582 s on 16 vCPUs (Intel Xeon).", "r²SCAN+rVV10 potentials and edges of a bulk crystal in our DFT code (12 atoms): 8 s on 16 vCPUs (AMD EPYC).", "HSE06 band edges of a bulk crystal in our DFT code (12 atoms): 19 s on 16 vCPUs (AMD EPYC).", "r²SCAN+rVV10 relaxation of a slab in our DFT code, 7 runs (108 to 228 atoms): 114 to 2,691 s each on 16 vCPUs (AMD EPYC, Intel Xeon).", "r²SCAN+rVV10 single point of a slab in our DFT code, 3 runs (228 atoms): 381 to 541 s each on 60 vCPUs (Intel Xeon).", "r²SCAN+rVV10 single point of a slab in our DFT code, 4 runs (108 to 120 atoms): 89 to 416 s each on 16 vCPUs (Intel Xeon)."]}